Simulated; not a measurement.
{"series": "Adsorption of the methylaluminium chlorides on bare bixbyite Y₂O₃(111), beyond DFT", "what_changes": "the number of Cl", "about": "These values are gathered from the members' own records, and the series may have further members that aren't given here. A pair of members is compared in the methods that have both. The methods disagree on it if two put it in opposite orders, each by more than any stated margin, and it's otherwise too close to tell if one is within that margin. Signs are counted likewise. A percentage is null where the mean size is within the margin. Agreement between methods doesn't show that they're right.", "quantities": [{"quantity": "adsorption energy, in eV", "methods_and_checks": ["Plane-wave PAW DFT, with one adsorbate in a periodic slab's cell. A learned potential proposed the poses, r²SCAN+rVV10 relaxed the best, and the other functionals took its lowest structure, which they relaxed again on metals and left as it was elsewhere, so another form may be lower in them. Each value is for the lowest structure found in which the adsorbate stays whole, counted from the clean slab and the free adsorbate, and is negative for binding. A member that reacted in every start, or in effect in its lowest structure, is missing. Reactions weren't searched for and no barrier was calculated, so a member with no remark on a lower product may be only metastable too. Members can also differ in their cell, as each one's coverage shows, and unlike surfaces in their slab's thickness and in how fully they're ended. The methods beyond DFT are single points on r²SCAN+rVV10's structures. The RPA takes the whole slab and PBEsol's orbitals, and rSE adds renormalised single excitations. A CCSD(T)-corrected value is RPA+rSE's on the slab, or failing that r²SCAN+rVV10's, plus CCSD(T)'s difference from it on a capped cluster."], "members": [{"member": "AlMe3", "note": "0.5 per nm²; Al bonded to the surface's O at 1.80 Å; counted from the monomer, though its vapour can be largely dimers; in r²SCAN+rVV10 its class is unchecked against measurements; in RPA+rSE its class is unchecked against measurements", "RPA+rSE": -2.78, "RPA": -2.66, "r²SCAN+rVV10": -2.93, "rev-vdW-DF2": -2.55, "RPBE-D3": -2.46, "HSE06-D3": -3.09, "ωB97M-V": -2.95}, {"member": "AlMe2Cl", "note": "0.5 per nm²; Al bonded to the surface's O at 1.77 Å, with 1 Al–Cl bond much stretched; counted from the monomer, though its vapour can be largely dimers; in r²SCAN+rVV10 its class is unchecked against measurements; its own record has a doubt; in RPA+rSE its class is unchecked against measurements", "RPA+rSE": -3.45, "RPA": -3.39, "r²SCAN+rVV10": -3.6, "rev-vdW-DF2": -3.24, "RPBE-D3": -3.1, "HSE06-D3": -3.78, "ωB97M-V": -3.75}, {"member": "AlCl3", "note": "0.5 per nm²; Al bonded to the surface's O at 1.73 Å; counted from the monomer, though its vapour can be largely dimers; the search also met a lower product of a reaction, at -4.56 eV in r²SCAN+rVV10; in r²SCAN+rVV10 its class is unchecked against measurements; in RPA+rSE its class is unchecked against measurements", "RPA+rSE": -3.91, "RPA": -3.87, "r²SCAN+rVV10": -4.09, "rev-vdW-DF2": -3.7, "RPBE-D3": -3.59, "HSE06-D3": -4.34, "ωB97M-V": -4.16}], "agreement": {"margin": 0.05, "all methods": {"on_each_member's_sign": {"agree": 3, "disagree": 0}, "on_each_pair's_order": {"agree": 3, "disagree": 0}}, "RPA against RPA+rSE": {"on_each_member's_sign": {"agree": 3, "disagree": 0}, "on_each_pair's_order": {"agree": 3, "disagree": 0}, "mean_difference": 0.0733, "mean_absolute_difference_as_percent_of_the_mean_size": 2.2, "mean_absolute_difference_in_changes_between_members_as_percent_of_their_mean_size": 7.1}, "r²SCAN+rVV10 against RPA+rSE": {"on_each_member's_sign": {"agree": 3, "disagree": 0}, "on_each_pair's_order": {"agree": 3, "disagree": 0}, "mean_difference": -0.16, "mean_absolute_difference_as_percent_of_the_mean_size": 4.7, "mean_absolute_difference_in_changes_between_members_as_percent_of_their_mean_size": 2.7}, "rev-vdW-DF2 against RPA+rSE": {"on_each_member's_sign": {"agree": 3, "disagree": 0}, "on_each_pair's_order": {"agree": 3, "disagree": 0}, "mean_difference": 0.217, "mean_absolute_difference_as_percent_of_the_mean_size": 6.4, "mean_absolute_difference_in_changes_between_members_as_percent_of_their_mean_size": 1.8}, "RPBE-D3 against RPA+rSE": {"on_each_member's_sign": {"agree": 3, "disagree": 0}, "on_each_pair's_order": {"agree": 3, "disagree": 0}, "mean_difference": 0.33, "mean_absolute_difference_as_percent_of_the_mean_size": 9.8, "mean_absolute_difference_in_changes_between_members_as_percent_of_their_mean_size": 2.7}, "HSE06-D3 against RPA+rSE": {"on_each_member's_sign": {"agree": 3, "disagree": 0}, "on_each_pair's_order": {"agree": 3, "disagree": 0}, "mean_difference": -0.357, "mean_absolute_difference_as_percent_of_the_mean_size": 10.6, "mean_absolute_difference_in_changes_between_members_as_percent_of_their_mean_size": 10.6}, "ωB97M-V against RPA+rSE": {"on_each_member's_sign": {"agree": 3, "disagree": 0}, "on_each_pair's_order": {"agree": 3, "disagree": 0}, "mean_difference": -0.24, "mean_absolute_difference_as_percent_of_the_mean_size": 7.1, "mean_absolute_difference_in_changes_between_members_as_percent_of_their_mean_size": 11.5}}}]}